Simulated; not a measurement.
{"formula": "K2PI5", "space_group": "I4mm", "property": "Bader charges", "method": {"name": "r²SCAN+rVV10, with Bader's analysis of the density", "program": "our DFT code", "known_error": "In our tests on over 100 crystals, our DFT code's and VASP's mean charges of an element differed by 0.01 e in the median, and by about 0.3 e at most, in perchlorates, where our DFT code's match a calculation with all the electrons."}, "notes": ["Sites are numbered by element in the order of the structure's list, and are given only where an element's atoms differ by 0.05 e or more.", "A Bader charge is not an oxidation state: in a salt it's usually smaller, and in an alloy it also counts how the atoms share the space.", "Our own script averages the atoms' charges, and gives any maximum of the density on a bond between two like atoms of a non-metal or metalloid to those atoms.", "The values leave out spin–orbit coupling.", "The remaining notes are on the crystal's structure and ground state.", "The gap of a halide in r²SCAN+rVV10 is typically 25 to 35% too narrow, by our tests.", "With spin–orbit coupling a gap in r²SCAN+rVV10 is usually too narrow, so it needn't be nearer the real one than the gap without."], "values": {"mean_charges_e": {"K": 0.87, "P": 0.41, "I": -0.43}, "charges_of_unlike_sites_e": {"I1": -0.15, "I2": -0.5}, "mean_basin_volumes_Å3": {"K": 24.6, "P": 19.5, "I": 49.6}}, "structure": {"cell": {"a": 8.34, "c": 9.588}, "sites": [["K", "4b", 0, 0.5, 0], ["P", "2a", 0, 0, 0.2308], ["I", "2a", 0, 0, -0.0248], ["I", "8c", 0.2372, 0.2372, 0.2513]], "relaxed_in": "r²SCAN+rVV10", "starting_structure": "a guess, made by putting other elements into a known structure and scaling its cell"}, "ground_state": {"method": "r²SCAN+rVV10", "program": "our DFT code", "energy_above_hull_meV_per_atom": 69, "magnetic_order": "none"}, "notes_on_the_results": {"notes": ["The basins leave out 5% of the cell, where the density is under 0.001 electrons per bohr³."]}, "run_times": {"this_property": ["Our DFT code, r²SCAN+rVV10 single point with Bader charges (8 atoms, 5×5×5 k-mesh): 35 s on 4 vCPUs (Intel Xeon)."]}}